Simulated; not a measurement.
{"property": "ideal tensile strength", "host": "Mo5Si3", "host_structure": "W5Si3-type", "load": "tension along [1 0 0]", "series": ["Ideal strengths of W5Si3-type Mo5Si3", "The ideal strength of W5Si3-type crystals in tension along [1 0 0]"], "definition": "The crystal is stretched along [1 0 0], which is z, with its atoms and the other five stresses relaxed. The x axis is along [0 1 0]. The ideal strength is the first peak of the true stress against the engineering strain, along a path that keeps the cell's periodicity and the symmetry that the load leaves. It is an upper bound for a crystal with no defects, and real ones usually fail far below it.", "method": "r²SCAN, PBEsol and RPBE each relaxed the crystal and followed its own path, in VASP 6.6.1 (a patched build), in a cell of 16 atoms with 375 k-points and Methfessel–Paxton smearing of 0.2 eV. All values are from plane waves to 600 eV and the PAW datasets Mo_sv_GW and Si. Stresses were corrected for the basis's Pulay stress. An optimiser of ours relaxed whatever the load's symmetry leaves free, until what was left should change the stress by about 1% or 0.02 GPa, though a point, even the peak, can be some 6% high where the crystal is about to give way. The highest point was then nudged, within that symmetry, and relaxed again more tightly. A fall of under 2% or 0.12 GPa isn't counted as a peak. The peak is the highest calculated point, so its strain can be off by half a step, and its stress can be about 2% low. The runs had no spin, and at the highest stress a start from parallel moments found no lower state. r²SCAN's path was tested near its highest stress, and further back if it was unstable there. The test took the phonons by finite displacements (Phonopy), at Γ alone, and long waves in every direction from the elastic constants under that stress. It misses instabilities at other wavevectors, and any that has healed by that strain. Wavevectors are in the conventional cell's reciprocal vectors. There is no spin–orbit coupling, zero-point motion or temperature.", "known_errors": "On the cases calculated so far, the main method missed its check against published measurements, most of them taken from abstracts or at second hand: the limit in tension should be at least the strength of the best whiskers, nanowires and sheets, and was 2.4 times that at the median of 31 axes. But it was over 10% below in 5, mostly fcc metals along [1 1 0], whose measurements are themselves doubtful. Over all, the order was right in 84% of the pairs whose measurements differ by over 30%. In a sample of cases, a finer k-mesh with less smearing moved most peaks by under 1%, but several metals' by up to 7%. Where a curve pauses, the mesh can also decide whether that pause counts as the first peak, and so change the value severalfold. Single points in a second code, our DFT code, on the same structures gave most peak stresses within 2%, and all over 1 GPa within 6%. A metal's first slope is less certain than its peak. ", "peak_stress_GPa": {"r2SCAN": 25.1, "PBEsol": 26.0, "RPBE": 22.7}, "agreement": "The methods span 3.3 GPa, or 13% of their mean size.", "strain_at_the_peak_percent": {"r2SCAN": 17.5, "PBEsol": 17.5, "RPBE": 17.5}, "how_the_path_ends": {"r2SCAN, PBEsol and RPBE": "The stress passes through a smooth peak."}, "earlier_instability": "In r²SCAN no tested phonon or long wave is clearly unstable at a strain of 15.0%, where the stress is 98% of its highest.", "peak_stress_over_modulus_under_this_load_r2SCAN": 0.069, "unstrained_crystal": {"space_group": "I4/mcm (140)", "conventional_cell_to_which_the_indices_refer": {"r2SCAN": {"a_ang": 9.641, "c_ang": 4.894}, "PBEsol": {"a_ang": 9.608, "c_ang": 4.872}, "RPBE": {"a_ang": 9.722, "c_ang": 4.941}}, "modulus_under_this_load_from_the_elastic_constants_r2SCAN_GPa": 364, "the_same_from_a_parabola_through_the_path's_first_three_points_r2SCAN_GPa": 365, "structure_r2SCAN": {"cell_ang": [[4.821, 2.447, -4.821], [-4.821, 2.447, 4.821], [4.821, -2.447, 4.821]], "atoms_ang": ["Mo 4.821 1.224 0.000", "Mo 0.000 1.224 4.821", "Mo 2.160 0.000 0.741", "Mo 2.661 2.447 4.079", "Mo 0.741 0.000 7.482", "Mo 4.079 2.447 -2.661", "Mo 2.160 2.447 -0.741", "Mo 2.661 0.000 5.562", "Mo 0.741 2.447 2.160", "Mo 4.079 0.000 2.661", "Si 0.000 1.224 0.000", "Si 0.000 3.671 0.000", "Si 6.433 0.000 1.612", "Si -1.612 2.447 3.209", "Si 1.612 0.000 3.209", "Si 3.209 2.447 1.612"]}}, "path_r2SCAN": {"columns": ["strain_percent", "stress_GPa", "energy_meV_per_atom", "volume_change_percent", "strain_along_x_percent", "strain_along_y_percent", "the_Mo–Si_bond_that_stretches_most_ang"], "rows": ["0.0 | 0.0 | 0.0 | 0.0 | 0.0 | 0.0 | 2.59", "1.0 | 3.49 | 1.6 | 0.4 | -0.3 | -0.2 | 2.606", "2.5 | 8.12 | 9.2 | 1.1 | -0.7 | -0.6 | 2.631", "5.0 | 14.3 | 33.9 | 2.2 | -1.4 | -1.3 | 2.676", "7.5 | 18.8 | 69.6 | 3.2 | -2.2 | -1.8 | 2.728", "10.0 | 21.9 | 112.9 | 4.3 | -2.9 | -2.4 | 2.786", "12.5 | 23.6 | 160.4 | 5.3 | -3.6 | -2.8 | 2.853", "15.0 | 24.6 | 210.3 | 6.5 | -4.3 | -3.2 | 2.928", "17.5 | 25.1 | 261.1 | 7.6 | -5.0 | -3.6 | 3.007", "20.0 | 25.0 | 311.8 | 8.7 | -5.7 | -4.0 | 3.09", "22.5 | 24.4 | 361.3 | 9.8 | -6.4 | -4.3 | 3.175"]}, "tests_of_stability_r2SCAN": {"columns": ["strain_percent", "lowest_phonon", "stiffness_of_the_softest_long_wave_GPa"], "rows": ["15.0 | 1.70 THz at Γ | 23.7"]}, "path_PBEsol_strain_percent_and_stress_GPa": "0.0 0.0; 1.0 3.52; 2.5 8.21; 5.0 14.5; 7.5 19.1; 10.0 22.3; 12.5 24.3; 15.0 25.3; 17.5 26.0; 20.0 25.9; 22.5 25.3", "path_RPBE_strain_percent_and_stress_GPa": "0.0 -0.01; 1.0 3.17; 2.5 7.37; 5.0 13.0; 7.5 17.0; 10.0 19.8; 12.5 21.4; 15.0 22.3; 17.5 22.7; 20.0 22.7; 22.5 22.1", "at_the_highest_stress_r2SCAN": {"space_group": "Ibam (72)", "stresses_xx_yy_zz_yz_xz_xy_GPa_tension_positive": [-0.01, -0.02, 25.1, 0.0, 0.0, 0.0], "bonds_in_the_cell_with_their_lengths_unstrained_and_here_ang": ["8 Mo–Si: 2.59 to 3.01", "4 Mo–Si: 2.58 to 2.97", "4 Mo–Si: 2.53 to 2.91", "8 Mo–Mo: 3.02 to 3.30", "4 Mo–Mo: 2.86 to 3.11", "8 Mo–Si: 2.59 to 2.64", "8 Mo–Si: 2.59 to 2.57", "6 more sets", "2 Mo–Mo: 2.45 to 2.36", "2 Si–Si: 2.45 to 2.36", "8 Mo–Si: 2.80 to 2.67"], "structure": {"cell_ang": [[4.581, 2.358, -5.664], [-4.581, 2.358, 5.664], [4.581, -2.358, 5.664]], "atoms_ang": ["Mo 4.581 1.179 0.000", "Mo 0.000 1.179 5.664", "Mo 2.051 0.000 1.014", "Mo 2.530 2.358 4.650", "Mo 0.719 0.000 8.658", "Mo 3.862 2.358 -2.994", "Mo 2.051 2.358 -1.014", "Mo 2.530 0.000 6.678", "Mo 0.719 2.358 2.671", "Mo 3.862 0.000 2.994", "Si 0.000 1.179 0.000", "Si 0.000 3.537 0.000", "Si 6.124 0.000 1.786", "Si -1.543 2.358 3.878", "Si 1.543 0.000 3.878", "Si 3.038 2.358 1.786"]}}, "run_times": ["r²SCAN relaxation of the crystal, in VASP (16 atoms): 2,034 s on 32 vCPUs (AMD EPYC).", "r²SCAN relaxations along the path, in VASP, 4 runs (16 atoms): 716 to 1,402 s each on 32 vCPUs (AMD EPYC, Intel Xeon).", "r²SCAN single point at the peak, and a trial of moments, in VASP (16 atoms): 931 s on 32 vCPUs (AMD EPYC).", "r²SCAN phonons and stiffness of the unstrained crystal, in VASP (32 atoms): 9,907 s on 32 vCPUs (AMD EPYC).", "r²SCAN phonons and stiffness of the strained crystal, in VASP (16 atoms): 9,224 s on 32 vCPUs (Intel Xeon).", "PBEsol relaxation of the crystal, in VASP (16 atoms): 328 s on 32 vCPUs (Intel Xeon).", "PBEsol relaxations along the path, in VASP, 2 runs (16 atoms): 1,152 to 1,287 s each on 32 vCPUs (AMD EPYC).", "RPBE relaxation of the crystal, in VASP (16 atoms): 290 s on 32 vCPUs (AMD EPYC).", "RPBE relaxations along the path, in VASP, 3 runs (16 atoms): 737 to 1,251 s each on 32 vCPUs (AMD EPYC)."]}